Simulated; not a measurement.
{"title": "Diffusion of Ni through NbO-type WN, as an interstitial", "series": ["Guests in NbO-type WN, between the sites", "Ni in conducting nitrides, between the sites"], "method": "Plane-wave PAW DFT in our DFT code, in a neutral periodic cell of the ideal crystal, of fixed size, at 0 K, with no zero-point energy or spin–orbit coupling. The learned potentials PET-MAD-S 1.6 and PET-OMat-S 1.0 proposed starting structures, and give none of the values. r²SCAN relaxed them with quicker settings: a 2×2×2 k-mesh, a smearing of 0.2 eV, coarser grids, larger cores for a host's late metals, and plane waves that fade out around 390 eV. r²SCAN's energies are single points at those structures, on a 6×6×6 mesh (interpolated from a coarser one) with that cutoff at 510 eV and a search for lower electronic and magnetic states, and are extrapolated from a smearing of 0.1 eV to none. PBEsol, RPBE and optB86b-vdW gave single points on the coarse mesh, with spin only where r²SCAN has moments and with those structures stretched to each one's own lattice, and take r²SCAN's correction for the mesh. ", "search": "As the barrier was high, each potential led a search of its own. In the one that is kept, the potential found 30 forms and tried 235 paths between them. Over both, r²SCAN made 52 relaxations, screened the saddles that could matter by single points, and made 17 climbing-image elastic bands, from bent starts. No saddle's vibrations were calculated. The search lets the guest push out a host atom that stays near, but adds no other defect to the ideal crystal. This is diffusion through the perfect lattice, while in a real film grain boundaries are often much faster.", "definitions": "The migration barrier is the highest saddle of the lowest path found on which the guest can travel without end, over the defect's lowest form. The highest saddle over the guest's own element is the solution energy plus the barrier. The guest comes from face-centred cubic Ni, whose atoms' moments, in μB, are 0.7 in r²SCAN, 0.6 in PBEsol, 0.7 in RPBE and 0.6 in optB86b-vdW. A relaxation volume is by how much the defect would swell a free crystal, and directions are on the conventional cell's three axes.", "known_errors": "Interstitials' barriers in compounds haven't been checked against measurements. In tests, a final mesh 1.6 times as dense moved 9 barriers by 0.01 eV on average (0.4% of their size, and 0.03 eV at most), and 21 vacancies' formation energies by 0.03 eV on average (1.4% of their size, and 0.13 eV at most). Cells of twice the size moved 14 barriers by 0.09 eV on average (3.0% of their size, and 0.39 eV at most), and 12 vacancies' formation energies by 0.07 eV on average (2.3% of their size, and 0.29 eV at most). VASP in our DFT code's place moved 7 barriers by 0.01 eV on average (0.3% of their size, and 0.02 eV at most), and 4 vacancies' formation energies by 0.01 eV on average (0.3% of their size, and 0.02 eV at most). The search can miss a lower path or form. Of 53 routes that a test searched again, twice as hard and with other potentials, 4 ended with a saddle or a resting form over 0.1 eV lower, and 2 with one that much higher, by up to 23% of the barrier. ", "doubts": ["Some of these results are doubtful; see the notes after them."], "host": {"name": "NbO-type WN", "structure": "NbO type, which is rock salt with ordered vacancies on a quarter of both sites", "space_group": "Pm-3m (221)", "r²SCAN lattice constants, Å": [4.101, 4.101, 4.101], "r²SCAN bulk modulus, GPa": 371, "supercell": "96 sites, at least 11.6 Å from their images", "formation energy, eV per atom": {"r²SCAN": -0.48, "PBEsol": -0.55, "RPBE": -0.24, "optB86b-vdW": -0.54}, "r²SCAN mean Bader charges, e": {"W": 1.51, "N": -1.51}, "r²SCAN chemical potentials, in eV from the pure elements'": {"W-rich": {"W": 0.0, "N": -0.96}, "N-rich": {"W": -0.96, "N": 0.0}}}, "values": {"migration barrier, eV": {"r²SCAN": 5.95, "PBEsol": 5.44, "RPBE": 5.2, "optB86b-vdW": 5.34}, "solution energy, eV": {"r²SCAN": 1.12, "PBEsol": 1.64, "RPBE": 1.8, "optB86b-vdW": 1.64}, "highest saddle over the guest's own element, eV": {"r²SCAN": 7.07, "PBEsol": 7.08, "RPBE": 7.0, "optB86b-vdW": 6.98}, "directions": "That barrier is for travel in all three dimensions.", "agreement": "r²SCAN, PBEsol, RPBE and optB86b-vdW put the migration barrier from 5.20 to 5.95 eV, a spread of 13% of r²SCAN's value."}, "rates": {"about": "Each is log₁₀ of a rate in s⁻¹, as ν exp(−E/kT) with that functional's energy. ν is 6.2 THz, the frequency in a sine-shaped well of the limiting hop's r²SCAN height, length and mass. That leaves out the entropy and the number of equivalent hops, which can add two or more decades, and an error of 0.1 eV is 0.75 decades at 400 °C.", "one interstitial's passages over the highest saddle": {"100 °C": {"r²SCAN": -67.6, "PBEsol": -60.7, "RPBE": -57.4, "optB86b-vdW": -59.3}, "400 °C": {"r²SCAN": -31.8, "PBEsol": -28.0, "RPBE": -26.1, "optB86b-vdW": -27.2}, "800 °C": {"r²SCAN": -15.1, "PBEsol": -12.8, "RPBE": -11.6, "optB86b-vdW": -12.3}}}, "the lowest form, in r²SCAN": {"form": "The guest lies off the sites, 2.05 Å from the nearest.", "guest's nearest atoms' distances, Å": {"N": [2.05, 2.05, 2.05, 2.05, 2.05, 2.05]}, "guest's Bader charge, e": 1.04, "guest's Bader volume, Å³": 7.4, "guest's moment, μB": 1.35, "relaxation volume, Å³": 6.7, "atoms around the guest (x y z from it, Å)": "N -2.05 0.00 0.00; N 2.05 0.00 0.00; N 0.00 -2.05 0.00; N 0.00 2.05 0.00; N 0.00 0.00 -2.05; N 0.00 0.00 2.05; W -2.05 0.00 -2.10; W 0.00 2.05 2.10; W 2.05 0.00 -2.10; W 0.00 -2.05 2.10; W -2.09 -2.10 0.00; W -2.09 2.10 0.00; W 2.10 -2.10 0.00; W 2.10 2.10 0.00; W 0.00 2.14 -2.09; W -2.14 0.00 2.09; W 0.00 -2.14 -2.09; W 2.14 0.00 2.09"}, "the highest saddle, in r²SCAN": {"on a hop in which": "the guest moves 3.55 Å", "guest's nearest atoms' distances, Å": {"N": [2.05, 2.05, 2.05], "W": [2.13, 2.13, 2.13]}, "guest's Bader charge, e": -0.02, "guest's Bader volume, Å³": 9.3, "guest's moment, μB": 0.0, "relaxation volume, Å³": 14.1, "atoms around the guest (x y z from it, Å)": "N 0.72 -1.36 1.35; N -1.36 0.72 1.35; N -1.35 -1.35 -0.73; W 0.87 -1.74 -0.87; W -1.74 0.87 -0.87; W 0.87 0.87 1.74; W 0.69 2.72 -0.68; W 2.72 0.69 -0.69; W 0.69 0.69 -2.74; N 2.78 -1.40 -0.70; N -1.40 2.78 -0.70; N 0.69 2.78 1.40; N 2.79 0.69 1.40; N 0.69 -1.40 -2.79; N -1.40 0.69 -2.79"}, "path": {"about": "Energies here are r²SCAN's with the quicker settings, over form A, which is the lowest with the final ones. These hops can be repeated without end, and each round advances the guest by 4.1 Å along [1 0 0] on average.", "forms": {"A": {"energy, eV": 0.0, "form": "The guest lies off the sites, 2.05 Å from the nearest."}, "B": {"energy, eV": 3.25, "form": "The guest lies off the sites, 2.05 Å from the nearest."}}, "hops": [{"from": "A", "to": "B", "in which": "the guest moves 3.55 Å", "top, eV": 6.11}, {"from": "B", "to": "A", "in which": "the guest moves 3.55 Å", "top, eV": 6.11}]}, "notes_on_the_results": {"doubts": ["The search stopped with hops still untried that might give a lower path."]}, "run_times": ["r²SCAN relaxation of the perfect supercell, in our DFT code (96 atoms): 46 s on 16 vCPUs (AMD EPYC).", "r²SCAN single points at the full cutoff, on the fine mesh with a search for lower electronic states, and on the coarse mesh, in our DFT code, 3 runs (96 to 97 atoms): 579 to 2,751 s each on 16 vCPUs (AMD EPYC, Intel Xeon).", "single points in PBEsol, RPBE, optB86b-vdW, in our DFT code, 2 runs (96 to 97 atoms): 85 to 952 s each on 8 vCPUs (AMD EPYC, Intel Xeon).", "relaxations of a reference crystal or molecule in each functional, in our DFT code, 8 runs (1 to 6 atoms): 7 to 18 s each on 8 vCPUs (AMD EPYC).", "a search for forms and paths with the learned potential PET-OMat-S 1.0, which only proposes structures, 2 runs (97 atoms): 1,101 to 1,240 s each on 8 vCPUs (AMD EPYC).", "a stretch of the search for the lowest path, which is many r²SCAN relaxations and elastic bands, in our DFT code, 10 runs (97 atoms): 1,904 to 11,420 s each on 16 vCPUs (AMD EPYC, Intel Xeon).", "a search for forms and paths with the learned potential PET-MAD-S 1.6, which only proposes structures (97 atoms): 4,266 s on 8 vCPUs (AMD EPYC).", "single points in HSE06, in our DFT code (97 atoms): 55 s on one H100."]}